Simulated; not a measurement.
{"formula": "Nb4CoNi", "space_group": "I422", "property": "Bader charges", "method": {"name": "r²SCAN, with Bader's analysis of the density", "program": "our DFT code", "known_error": "In our tests on over 100 crystals, our DFT code's and VASP's mean charges of an element differed by 0.01 e in the median, and by about 0.3 e at most, in perchlorates, where our DFT code's match a calculation with all the electrons."}, "notes": ["A Bader charge is not an oxidation state: in a salt it's usually smaller, and in an alloy it also counts how the atoms share the space.", "Our own script averages the atoms' charges, and gives any maximum of the density on a bond between two like atoms of a non-metal or metalloid to those atoms.", "Electrons between the atoms, as in an electride, count as an atom's unless the density has a maximum there."], "values": {"mean_charges_e": {"Nb": 0.59, "Co": -1.15, "Ni": -1.21}, "mean_basin_volumes_Å3": {"Nb": 16.0, "Co": 14.4, "Ni": 14.3}}, "structure": {"cell": {"a": 6.141, "c": 4.926}, "sites": [["Nb", "8j", 0.1591, 0.6591, 0.25], ["Co", "2a", 0, 0, 0], ["Ni", "2b", 0, 0, 0.5]], "relaxed_in": "r²SCAN", "starting_structure": "a guess, made by putting other elements into another crystal's structure, and relaxing or resizing it with learned potentials"}, "ground_state": {"method": "r²SCAN", "program": "our DFT code", "energy_above_hull_meV_per_atom": 0, "magnetic_order": "none"}, "run_times": {"this_property": ["Our DFT code, r²SCAN single point with Bader charges (6 atoms, 10×10×10 k-mesh): 32 s on 4 vCPUs (AMD EPYC)."]}}